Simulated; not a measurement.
{"formula": "Sr5Cu2Zn", "space_group": "I4/mcm", "property": "magnetic ground state among collinear orders", "method": {"name": "r²SCAN", "program": "dft", "known_error": "On metals with no moment on V to Ni or in an f shell in our tests, it told rightly whether a magnet has a net moment or is an antiferromagnet in 4 of 7, gave moments to 7 of 18 that have no magnetic order, and made weak magnets' moments several times too large. Its competing phases and elements may have used any of our builds. Put on one zero, their energies agreed within 0.13 meV per atom in nine of ten, but about one magnetic run in fifty ended in another state."}, "notes": ["The moments are spins alone, and a site's is that within a sphere whose radius is about 0.4 of its atom's shortest bond."], "caution": "Some of these results are doubtful; see the notes after them.", "structure": {"cell": {"a": 8.298, "c": 15.78}, "sites": [["Sr", "4c", 0, 0, 0], ["Sr", "16l", 0.1723, 0.6723, 0.1414], ["Cu", "8h", 0.3956, 0.8956, 0], ["Zn", "4a", 0, 0, 0.25]], "relaxed_in": "r²SCAN", "starting_structure": "a guess, made by putting other elements into a known structure and scaling its cell"}, "values": {"magnetic_order": "ferromagnetic", "kind_of_order_is_decided_in_this_method": false, "net_moment_μB_per_formula_unit": 0.24, "magnetisation_T": 0.01, "site_moments_μB": {"Zn": 0.19}, "spin_polarisation_at_fermi_level_percent": -1, "list_of_orders": [{"order": "parallel spins", "energy_meV_per_magnetic_atom": 0}, {"order": "no moments", "energy_meV_per_magnetic_atom": 5.2}]}, "ground_state": {"method": "r²SCAN", "program": "dft", "energy_above_hull_meV_per_atom": 39}, "notes_on_the_results": {"notes": ["By their coarse meshes of k-points, the list's energies can be several meV off.", "The polarisation is averaged over about 0.1 eV, and is negative since it favours the minority spin.", "The magnetic order is undecided, since a rougher run with opposed spins, which are slight within the atomic spheres, ended near or below parallel spins and wasn't followed up. The values are for the lowest of the other states. DFT often gives a metal weak moments that the real one lacks, so this one's may not be real.", "No state is clearly lower than this one, of those found from nine collinear starts. The list's distances and energies, per Zn, are from rougher runs with fewer k-points, on the structure relaxed from parallel spins. With the full k-points, and relaxed only where that promised a gain, the best other state lies 10.9 meV per Zn higher. One rougher run, whose opposed spins are slight within the atomic spheres, ended 0.9 meV per Zn above parallel spins, and isn't counted among the other states. So parallel spins may lead by less or not at all."]}}